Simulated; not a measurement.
{"material": "Cmcm ZrGe₂(010) on Cc Cu₂GeSe₃(010)", "family": "metals on semiconductors and insulators", "design": {"substrate": "Cu2GeSe3", "film": "ZrGe2", "fit": 1}, "method": "One abrupt interface between two stoichiometric slabs in vacuum, at 0 K, with the film strained to the substrate. Indices are on the axes of each space group's standard setting. Each crystal was relaxed beforehand in r²SCAN+rVV10 in VASP. The learned potential PET-MAD ranked its faces and endings, and with D3 chose the arrangement, and but for magnetic metals and some other magnets set the film's thinning and inner displacements and each slab's far face, which DFT holds as they are. r²SCAN+rVV10 in our DFT code (PAW, 480 eV, dipole correction) relaxed up to 6 Å on each side of the interface, and the same atoms of each slab alone, for up to three pairs of endings. The values are those of the pair with the highest work of separation less the cost of its two cuts, which is the potential's less what the bare slabs gain in DFT. Band edges are those of the unstrained bulk crystals in HSE06, plus any spin–orbit shift from r²SCAN in VASP, lined up by the atoms' potentials in each slab's middle, and followed to the interface along any field there.", "check_against_measurements": {"summary": "The barriers were compared with published measurements on 249 pairs, whatever face was measured and with a pair's two barriers related by its measured gap, and were 0.45 eV off for electrons and 0.53 for holes (root mean square), with the largest misses on wide gaps. Their differences between two substrates under one metal beat predicting none, though for electrons only narrowly without the gaps of over 5 eV, but those between two metals on one substrate didn't: they were 0.44 eV off against 0.38, though 70% of those measured at 0.2 eV or more had the right sign. The works were compared with those of 62 pairs, mostly from liquid drops on ceramics or glass and then raised by 28% (the median by which the solid metals' calculated surface energies exceed their liquids' measured surface tensions), and were 0.76 J/m² too high on average, most of all on nitrides, SiC and diamond, and their differences were worse than predicting none (1.04 against 0.54 J/m²). The dipole is unchecked. Where two metals' barriers were calculated to differ by 0.65 eV or more, the measured difference was typically a third of that, so a ranking of metals is the calculation's, and may not hold in real contacts. The 25 electron barriers that were calculated at 0.6 eV or less, with 1.5 eV or more for holes, were 0.5 eV too low on average. About a fifth of the library was added after this comparison: most of its magnets, ordered alloys and semimetals, every crystal of over 24 atoms, and those with Pr, Nd or a noble gas. Eleven electron barriers with those metals, seven of them Cr's, were then 0.77 eV off, or 0.43 without Cr on BN, which was 2.2 eV too low. Three more were stopped unfinished.", "properties": {"electron barrier": {"bar": "missed, with an error in a change of substrate of 0.63 eV, against a bar of 0.40 and 1.31 for predicting no change", "least_change_taken_as_resolved": "0.65 eV"}, "hole barrier": {"bar": "missed, with an error in a change of substrate of 0.80 eV, against a bar of 0.40 and 1.71 for predicting no change", "least_change_taken_as_resolved": "0.8 eV"}}, "failed": {"a barrier's change between two metals on one substrate": "an error of 0.44 eV, against a bar of 0.40 and 0.38 for predicting no change", "work of separation": "an error in a change of 1.04 J/m², against a bar of 0.45 and 0.54 for predicting no change"}}, "known_limit": "Against measurements of liquid metals on crystals with a gap, this method's works of separation did worse than predicting no change. They are those of ideal, clean faces, and can be many times the measured ones, above all on diamond, SiC and nitrides. Our DFT code often warns that a k-mesh, which is shifted off Γ, lacks the crystal's symmetry. For 107 bulk crystals with that warning, the HSE06 gaps were within 0.1 eV of VASP's. Its effect on the slabs is untested.", "warnings": ["Nothing tests how far the two crystals would react in time, or whether this interface could be grown. Other faces, endings or oxygen contents can give very different values."], "caution": "Some of these results are doubtful; see the notes after them.", "substrate": {"formula": "Cu2GeSe3", "space_group": "Cc", "lattice_lengths_A": [6.754, 11.783, 6.797], "face": "(010)", "cells_in_the_ending": 1, "outer_planes_before_relaxing": "CuGeSe₂, Cu₂Se₂ at 1.9 Å", "on_the_relaxed_bare_face": "each element's outermost atom lies at a depth of 0.0 Å for Se, 0.8 Å for Ge and 0.8 Å for Cu", "hse06_gap_eV": 0.48, "r2scan_rvv10_gap_without_spin_orbit_coupling_eV": 0.08, "spin_orbit_coupling_included": true, "bare_ionisation_energy_eV": 5.32, "bare_electron_affinity_eV": 4.84}, "film": {"formula": "ZrGe2", "space_group": "Cmcm", "lattice_lengths_A": [3.81, 15.131, 3.762], "face": "(010)", "cells_in_the_ending": 1, "outer_planes_before_relaxing": "Zr, Ge at 0.7 Å, Ge at 2.5 Å", "on_the_relaxed_bare_face": "each element's outermost atom lies at a depth of 0.0 Å for Ge and 0.1 Å for Zr", "note": "The lattice lengths are the unstrained crystal's, and the bare levels the strained film's.", "bare_work_function_eV": 3.65}, "fit": "6 cells of ZrGe₂(010) on 2 of Cu₂GeSe₃(010), with [100] along [101], in 86.7 Å² and 168 atoms; the film is strained by +3.1% and −2.2% in the plane and −0.3% along its normal", "values": {"electron_barrier_eV": -0.02, "hole_barrier_eV": 0.51, "work_of_separation_J_per_m2": 1.86, "shortest_distance_across_A": 2.47, "interface_dipole_eV": -1.16}, "standard_errors": {"electron_barrier_eV": 0.2, "hole_barrier_eV": 0.2, "interface_dipole_eV": 0.2}, "definitions": {"electron_barrier_eV": "The substrate's conduction edge less the Fermi level.", "hole_barrier_eV": "The Fermi level less the substrate's valence edge.", "work_of_separation_J_per_m2": "The energy to part the interface into two relaxed slabs, with the film still strained.", "shortest_distance_across_A": "The shortest distance between an atom of the substrate and one of the film.", "interface_dipole_eV": "How far joining raises the film's levels against the substrate's, from where a common vacuum level puts them.", "standard_errors": "Rough allowances for tied endings, a field in a slab, charge in r²SCAN's bands or a semimetal's gap on the k-mesh. They aren't statistical, and leave out the method's own error."}, "search": ["the learned potential PET-MAD, with D3's dispersion, relaxed 30 placings of 3 pairs of endings, and has a work of separation of 1.69 J/m² for this one", "Cu₂GeSe₃ ends, before relaxing and in one cell of its face, in CuGeSe₂, Cu₂Se₂ at 1.9 Å", "ZrGe₂ ends, before relaxing and in one cell of its face, in Zr, Ge at 0.7 Å, Ge at 2.5 Å"], "other_endings": ["in the same DFT with ZrGe₂ ending in Ge, Zr at 0.7 Å, Ge₂ at 2.9 Å, which ranks 0.53 J/m² behind: electron barrier 0.02 eV, hole barrier 0.46 eV, dipole −0.54 eV and work of separation 1.24 J/m², with a bare work function of 4.32 eV for ZrGe₂ and Ge–Ge nearest across (its joined cell's furthest atom, of Cu, moved 0.98 Å; less sure, for charge in r²SCAN's own bands)", "in the same DFT with ZrGe₂ ending in Ge₂, Zr at 2.2 Å, Ge at 2.9 Å, which ranks 0.84 J/m² behind: electron barrier −0.14 eV, hole barrier 0.62 eV, dipole +0.55 eV and work of separation 1.01 J/m², with a bare work function of 5.25 eV for ZrGe₂ and Ge–Cu nearest across (its joined cell's furthest atom, of Ge, moved 0.50 Å; less sure, for charge in r²SCAN's own bands and a negative barrier)"], "bonding": "shortest distance across 2.47 Å (Ge–Cu, the film's atom first); contacts within 1.17 times their covalent radii and 0.7 Å of both atoms' shortest: Ge–Cu 2.3 per nm² at 2.47–2.48 Å, Zr–Se 6.9 per nm² at 2.66–2.87 Å, Zr–Ge 4.6 per nm² at 2.89–3.17 Å, Zr–Cu 4.6 per nm² at 2.96–3.14 Å", "structure": {"cell_A": [[-4.526, 6.421, 0.0], [-8.983, -6.421, 0.0], [0.0, 0.0, 50.4]], "symbols": "Se Se Cu Ge Cu Se Se Cu Ge Cu Se Se Se Se Cu Ge Cu Se Se Cu Ge Cu Se Se Se Se Cu Ge Cu Se Se Cu Ge Cu Se Se Se Se Cu Ge Cu Se Se Cu Ge Cu Se Se Se Se Cu Ge Cu Se Se Cu Ge Cu Se Se Se Se Cu Ge Cu Se Se Cu Ge Cu Se Se Se Se Cu Ge Cu Se Se Cu Ge Cu Se Se Se Se Cu Ge Cu Se Se Cu Ge Cu Se Se Ge Ge Zr Ge Ge Zr Ge Ge Zr Ge Ge Zr Ge Ge Zr Ge Ge Zr Ge Ge Zr Ge Ge Zr Ge Ge Zr Ge Ge Zr Ge Ge Zr Ge Ge Zr Ge Ge Zr Ge Ge Zr Ge Ge Zr Ge Ge Zr Ge Ge Zr Ge Ge Zr Ge Ge Zr Ge Ge Zr Ge Ge Zr Ge Ge Zr Ge Ge Zr Ge Ge Zr", "substrate_atoms": 96, "positions_from_the_learned_potential_A": [[-4.69, 3.98, 6.85], [-2.41, 0.84, 6.76], [-0.51, -0.23, 7.65], [-2.7, 3.0, 7.52], [-3.35, 0.12, 8.85], [-10.21, -2.31, 8.96], [-5.67, 0.87, 9.0], [-7.95, -3.13, 8.93], [-9.09, -6.27, 10.9], [-2.28, 3.2, 10.92], [-4.57, 4.08, 10.92], [-2.38, 0.82, 10.94], [-10.27, -2.38, 12.93], [-5.66, 0.86, 12.93], [-3.39, 0.0, 12.94], [-8.0, -3.07, 12.95], [-0.09, 0.03, 14.84], [-4.59, 4.08, 14.87], [-2.32, 0.86, 14.88], [-2.35, 3.24, 14.91], [-3.51, 0.14, 16.8], [-7.88, -3.21, 16.82], [-10.15, -2.35, 16.82], [-5.77, 0.83, 16.83], [-4.66, 4.04, 18.82], [-2.28, 0.86, 18.82], [-0.01, 0.0, 18.83], [-2.39, 3.35, 18.84], [-3.46, 0.03, 20.73], [-10.19, -2.35, 20.76], [-5.7, 0.86, 20.77], [-7.96, -3.18, 20.8], [-0.13, 0.14, 22.69], [-2.28, 3.21, 22.71], [-4.55, 4.07, 22.72], [-2.4, 0.83, 22.72], [-10.28, -2.46, 24.73], [-5.59, 0.87, 24.68], [-3.29, 0.08, 24.79], [-7.99, -3.09, 24.78], [-0.19, -0.02, 26.65], [-4.64, 4.02, 26.79], [-2.37, 0.89, 26.81], [-2.36, 3.27, 26.76], [-3.52, -0.03, 28.72], [-7.91, -3.14, 28.94], [-10.04, -2.02, 28.5], [-6.03, 0.64, 28.65], [-6.92, -2.44, 6.85], [-9.17, 0.84, 6.76], [-7.26, -0.23, 7.65], [-4.93, -3.42, 7.52], [-10.11, 0.12, 8.85], [-3.46, -2.31, 8.96], [-7.9, -5.55, 9.0], [-5.72, 3.29, 8.93], [-6.86, 0.15, 10.9], [-4.51, -3.22, 10.92], [-6.8, -2.35, 10.92], [-9.14, 0.82, 10.94], [-3.51, -2.38, 12.93], [-7.89, -5.56, 12.93], [-10.15, 0.0, 12.94], [-5.77, 3.35, 12.95], [-6.84, 0.03, 14.84], [-6.81, -2.35, 14.87], [-9.08, 0.86, 14.88], [-4.58, -3.18, 14.91], [-10.26, 0.14, 16.8], [-5.65, 3.21, 16.82], [-3.4, -2.35, 16.82], [-8.0, -5.6, 16.83], [-6.89, -2.38, 18.82], [-9.04, 0.86, 18.82], [-6.77, 0.0, 18.83], [-4.62, -3.07, 18.84], [-10.22, 0.03, 20.73], [-3.44, -2.35, 20.76], [-7.93, -5.56, 20.77], [-5.73, 3.24, 20.8], [-6.88, 0.14, 22.69], [-4.51, -3.21, 22.71], [-6.78, -2.35, 22.72], [-9.15, 0.83, 22.72], [-3.45, -2.28, 24.63], [-7.95, -5.6, 24.74], [-10.27, -0.11, 24.6], [-5.75, 3.36, 24.76], [-6.9, -0.03, 26.43], [-6.82, -2.37, 26.74], [-9.05, 0.91, 26.34], [-4.63, -3.18, 26.43], [-9.78, 0.54, 28.56], [-5.85, 3.14, 28.69], [-3.72, -2.63, 28.65], [-7.77, -5.54, 28.42], [-8.71, 1.08, 43.64], [-9.08, -1.59, 43.6], [-10.21, 0.0, 41.32], [-7.58, -0.53, 40.86], [-9.08, -1.6, 39.0], [-8.72, 1.08, 38.29], [-5.32, -3.74, 36.13], [-10.21, 0.01, 36.1], [-9.12, -1.59, 33.96], [-8.72, 1.07, 33.25], [-10.23, -0.01, 31.51], [-9.8, 2.64, 30.73], [-6.45, -2.13, 43.64], [-6.82, -4.8, 43.6], [-7.95, -3.21, 41.32], [-5.32, -3.74, 40.86], [-6.82, -4.81, 39.0], [-6.46, -2.13, 38.29], [-7.58, -0.53, 36.13], [-7.95, -3.2, 36.1], [-6.82, -4.84, 33.95], [-6.49, -2.16, 33.25], [-7.91, -3.19, 31.36], [-7.6, -0.5, 30.74], [-11.71, -1.06, 43.64], [-3.09, 2.69, 43.6], [-4.22, 4.28, 41.32], [-10.58, -2.67, 40.86], [-3.09, 2.68, 39.0], [-11.71, -1.06, 38.29], [-8.32, -5.88, 36.13], [-4.22, 4.29, 36.1], [-3.07, 2.64, 33.98], [-11.84, -1.15, 33.1], [-4.35, 4.19, 30.32], [-12.86, 0.46, 30.98], [-9.44, -4.27, 43.64], [-0.83, -0.52, 43.6], [-1.96, 1.07, 41.32], [-8.31, -5.88, 40.86], [-0.83, -0.53, 39.0], [-9.45, -4.27, 38.29], [-10.58, -2.67, 36.13], [-1.96, 1.08, 36.1], [-0.87, -0.48, 33.98], [-9.44, -4.27, 33.17], [-1.96, 1.08, 31.31], [-10.66, -2.65, 30.99], [-5.72, 3.22, 43.64], [-6.08, 0.55, 43.6], [-7.22, 2.14, 41.32], [-4.59, 1.61, 40.86], [-6.09, 0.54, 39.0], [-5.72, 3.22, 38.29], [-2.33, -1.6, 36.13], [-7.22, 2.15, 36.1], [-6.09, 0.56, 33.93], [-5.47, 3.4, 32.86], [-7.24, 2.12, 31.54], [-2.42, -1.61, 30.87], [-3.46, 0.01, 43.64], [-3.82, -2.66, 43.6], [-4.95, -1.07, 41.32], [-2.33, -1.6, 40.86], [-3.83, -2.67, 39.0], [-3.46, 0.01, 38.29], [-4.59, 1.61, 36.13], [-4.96, -1.06, 36.1], [-3.81, -2.67, 33.93], [-3.47, 0.01, 33.18], [-5.04, -1.12, 31.5], [-4.63, 1.53, 30.88]], "relaxed_positions_A": [[-4.69, 3.98, 6.85], [-2.41, 0.84, 6.76], [-0.51, -0.23, 7.65], [-2.7, 3.0, 7.52], [-3.35, 0.12, 8.85], [-10.21, -2.31, 8.96], [-5.67, 0.87, 9.0], [-7.95, -3.13, 8.93], [-9.09, -6.27, 10.9], [-2.28, 3.2, 10.92], [-4.57, 4.08, 10.92], [-2.38, 0.82, 10.94], [-10.27, -2.38, 12.93], [-5.66, 0.86, 12.93], [-3.39, 0.0, 12.94], [-8.0, -3.07, 12.95], [-0.09, 0.03, 14.84], [-4.59, 4.08, 14.87], [-2.32, 0.86, 14.88], [-2.35, 3.24, 14.91], [-3.51, 0.14, 16.8], [-7.88, -3.21, 16.82], [-10.15, -2.35, 16.82], [-5.77, 0.83, 16.83], [-4.66, 4.04, 18.82], [-2.28, 0.86, 18.82], [-0.01, 0.0, 18.83], [-2.39, 3.35, 18.84], [-3.46, 0.03, 20.73], [-10.19, -2.35, 20.76], [-5.7, 0.86, 20.77], [-7.96, -3.18, 20.8], [-0.13, 0.14, 22.69], [-2.28, 3.21, 22.71], [-4.55, 4.07, 22.72], [-2.4, 0.83, 22.72], [-10.3, -2.45, 24.73], [-5.57, 0.88, 24.67], [-3.29, 0.09, 24.79], [-8.0, -3.08, 24.79], [-0.17, -0.02, 26.69], [-4.65, 4.01, 26.82], [-2.38, 0.86, 26.84], [-2.37, 3.25, 26.75], [-3.54, -0.03, 28.76], [-7.81, -3.08, 28.93], [-10.0, -2.06, 28.48], [-6.06, 0.61, 28.63], [-6.92, -2.44, 6.85], [-9.17, 0.84, 6.76], [-7.26, -0.23, 7.65], [-4.93, -3.42, 7.52], [-10.11, 0.12, 8.85], [-3.46, -2.31, 8.96], [-7.9, -5.55, 9.0], [-5.72, 3.29, 8.93], [-6.86, 0.15, 10.9], [-4.51, -3.22, 10.92], [-6.8, -2.35, 10.92], [-9.14, 0.82, 10.94], [-3.51, -2.38, 12.93], [-7.89, -5.56, 12.93], [-10.15, 0.0, 12.94], [-5.77, 3.35, 12.95], [-6.84, 0.03, 14.84], [-6.81, -2.35, 14.87], [-9.08, 0.86, 14.88], [-4.58, -3.18, 14.91], [-10.26, 0.14, 16.8], [-5.65, 3.21, 16.82], [-3.4, -2.35, 16.82], [-8.0, -5.6, 16.83], [-6.89, -2.38, 18.82], [-9.04, 0.86, 18.82], [-6.77, 0.0, 18.83], [-4.62, -3.07, 18.84], [-10.22, 0.03, 20.73], [-3.44, -2.35, 20.76], [-7.93, -5.56, 20.77], [-5.73, 3.24, 20.8], [-6.88, 0.14, 22.69], [-4.51, -3.21, 22.71], [-6.78, -2.35, 22.72], [-9.15, 0.83, 22.72], [-3.45, -2.27, 24.62], [-7.95, -5.6, 24.75], [-10.28, -0.09, 24.62], [-5.74, 3.37, 24.78], [-6.86, -0.02, 26.41], [-6.79, -2.36, 26.73], [-9.02, 0.91, 26.35], [-4.6, -3.18, 26.42], [-9.74, 0.45, 28.55], [-5.9, 3.11, 28.71], [-3.77, -2.63, 28.64], [-7.69, -5.49, 28.44], [-8.77, 1.05, 43.67], [-9.14, -1.62, 43.63], [-10.27, -0.02, 41.36], [-7.64, -0.56, 40.9], [-9.14, -1.62, 39.03], [-8.77, 1.05, 38.33], [-5.38, -3.76, 36.16], [-10.27, -0.02, 36.13], [-9.16, -1.61, 33.97], [-8.78, 1.04, 33.22], [-10.29, -0.03, 31.52], [-9.87, 2.64, 30.74], [-6.51, -2.16, 43.67], [-6.87, -4.83, 43.63], [-8.0, -3.23, 41.36], [-5.38, -3.77, 40.9], [-6.88, -4.83, 39.03], [-6.51, -2.16, 38.33], [-7.64, -0.55, 36.16], [-8.01, -3.23, 36.13], [-6.87, -4.86, 33.97], [-6.54, -2.18, 33.28], [-7.97, -3.21, 31.4], [-7.65, -0.53, 30.73], [-11.76, -1.09, 43.67], [-3.15, 2.66, 43.63], [-4.28, 4.26, 41.36], [-10.63, -2.7, 40.9], [-3.15, 2.66, 39.03], [-11.77, -1.09, 38.33], [-8.37, -5.9, 36.16], [-4.28, 4.26, 36.13], [-3.13, 2.63, 34.0], [-11.88, -1.17, 33.09], [-4.38, 4.19, 30.34], [-12.92, 0.42, 30.96], [-9.5, -4.3, 43.67], [-0.88, -0.55, 43.63], [-2.02, 1.05, 41.36], [-8.37, -5.91, 40.9], [-0.89, -0.55, 39.03], [-9.51, -4.3, 38.33], [-10.64, -2.69, 36.16], [-2.02, 1.05, 36.13], [-0.9, -0.53, 34.0], [-9.5, -4.3, 33.23], [-2.01, 1.06, 31.38], [-10.73, -2.68, 30.96], [-5.78, 3.19, 43.67], [-6.14, 0.52, 43.63], [-7.27, 2.12, 41.36], [-4.64, 1.58, 40.9], [-6.14, 0.52, 39.03], [-5.78, 3.19, 38.33], [-2.38, -1.62, 36.16], [-7.27, 2.12, 36.13], [-6.15, 0.55, 33.94], [-5.64, 3.29, 33.01], [-7.28, 2.11, 31.49], [-2.45, -1.64, 30.91], [-3.51, -0.02, 43.67], [-3.88, -2.69, 43.63], [-5.01, -1.09, 41.36], [-2.38, -1.63, 40.9], [-3.88, -2.69, 39.03], [-3.52, -0.02, 38.33], [-4.65, 1.59, 36.16], [-5.01, -1.09, 36.13], [-3.86, -2.71, 33.94], [-3.51, -0.01, 33.23], [-5.08, -1.13, 31.51], [-4.68, 1.52, 30.9]], "largest_force_eV_per_A": 0.06}, "notes_on_the_results": {"warnings": ["The Fermi level has reached r²SCAN's own conduction band, whose carriers hold it back, so the barriers are less sure. The edges are read just behind the relaxed atoms.", "A negative barrier's size isn't reliable, since the edges were corrected after the charge had settled, and the k-mesh misses the band's extremum. It means that there is little or no barrier, and that the other is about the gap."]}, "run_times": ["structure search with the learned potential PET-MAD and D3 (168 atoms): 223 s on 16 vCPUs (AMD EPYC).", "r²SCAN+rVV10 potentials and edges of a bulk crystal in our DFT code (12 atoms): 21 s on 16 vCPUs (AMD EPYC).", "HSE06 band edges of a bulk crystal in our DFT code (12 atoms): 28 s on 16 vCPUs (AMD EPYC).", "r²SCAN+rVV10 relaxation of a slab in our DFT code, 7 runs (72 to 168 atoms): 94 to 1,524 s each on 16 vCPUs (AMD EPYC, Intel Xeon).", "r²SCAN+rVV10 single point of a slab in our DFT code, 3 runs (168 atoms): 352 to 499 s each on 60 vCPUs (Intel Xeon).", "r²SCAN+rVV10 single point of a slab in our DFT code, 4 runs (72 to 96 atoms): 79 to 222 s each on 16 vCPUs (AMD EPYC, Intel Xeon)."]}